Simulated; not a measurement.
{"property": "cleavage with guests", "host": "TaN", "host_structure": "WC-type", "plane": "(1 0 -1 0)", "guest": "Co on Ta sites", "coverage": "2.95 per nm², which is 1 in 4 of the plane's own cells", "series": ["The cleavage of WC-type TaN on (1 0 -1 0), with guests on Ta sites, 1 in 4 cells", "The cleavage of WC-type TaN on (1 0 -1 0), with Co on Ta sites"], "definition": "The guests lie in an ordered sheet at the cut. The work of separation is the energy to part the crystal at a cut, per unit area, and so is the sum of the two new faces' energies. The rigid one moves the two sides apart with no atom relaxed, and the traction is its slope with the opening. The relaxed work's change for each guest is the guest's energy on the new face less that in the crystal, which is the segregation energy in Rice and Wang's theory of embrittlement. A negative one weakens the crystal. The number of guests is fixed, as in a fast fracture, and every cell is neutral. The relaxed work takes them from their lowest form in the crystal to their lowest on a face, and the rigid one parts the crystal as it has relaxed around them. The rigid values are those of one cut. The cut one layer further along, or one that leaves the guests on the other half, can be weaker. Other defects of the same atoms in the crystal, such as an interstitial guest beside a vacancy, weren't searched, and may be lower. The z axis is the plane's normal, so a slab's upper face is (1 0 -1 0).", "method": "r²SCAN in VASP 6.6.1 (a patched build), on 40 sites that are 12.7 Å thick, in a cell of 5.87 × 6.47 Å at 63°, with about 12.5 Å of vacuum once they're apart. The learned potential PET-MAD ranked the plane's cuts, of which r²SCAN's lowest was taken, and searched the clean faces for a reconstruction in this cell. It then relaxed the guest from the faces' outermost Ta sites, and from each sort of Ta site in the crystal, in 34 relaxations. r²SCAN relaxed the lowest forms, and every value and structure here is DFT's. In the crystal the plane's lattice and the cell's lean were held, and its height relaxed on the coarser mesh, so the traction at no opening isn't quite zero. The guest started from 6 and 2 μB, which VASP spreads over all its valence electrons, so that its d shell gets under half. In the guest's relaxations, the host's own atoms were given moments only on a face whose clean form has some. Proposed forms in which a layer peels off were left out, since in a metastable crystal they begin another phase. So were clean faces on which the search's heat or hard shakes had put an atom on another element's site, or sunk one metal below another, which takes diffusion. The slab's middle, with 8 of its atoms, was held as in the crystal. The rest was relaxed on 16 k-points, and the energy is on 48 k-points, with Methfessel–Paxton smearing of 0.2 eV and, where its faces differ, a dipole correction. A relaxation had that only if the slab has a gap and its two vacuum levels differ by over 1 eV. The closed cell has the same points in the plane, and its cut was opened by lengthening its third vector, with fewer points along that as it opens, which can move the curve's tail by up to 3% of the work. All values are from plane waves to 600 eV and the PAW datasets Ta_sv_GW, N_GW_new and Co_sv_GW. Stresses were corrected for the basis's Pulay stress. Moments, parallel on each face, were tried on any d elements among the atoms that lose bonds, and then also on any C or N that loses about three or more. A magnetic state is given if it's over 4 meV lower, so where moments are just setting in, a traction can be too high by a few per cent of the peak. PBEsol, RPBE and r²SCAN+rVV10 repeated the key energies, and the traction at r²SCAN's peak, as single points on its structures, strained to their own lattices, but for r²SCAN+rVV10, which is on r²SCAN's. The other functionals had the starting moments of r²SCAN's magnetic states, and tried no others. Bader's charges are from critic2. Neighbours are listed out to 2.72 Å, or to 1.22 times the nearest one's distance if that is more, and gaps are those on the k-mesh. There is no spin–orbit coupling, zero-point motion or temperature.", "known_errors": "Values of this sort haven't been checked against measurements. In a few tests, a finer k-mesh, a thicker slab or single points in a second code, our DFT code, moved a guest's change in the relaxed work by about 0.01 eV, or under 1% of its cell's work. A harder search of 9 random cases moved none by over 0.01 eV. Those forms are included, but a face, or a guest on a site, may have a lower one too. The changes in the rigid work and the traction depend far more on the guest's form, and on how it lies to the cut: with N in AlN, two equally low forms give the first as 0.0 and −1.0 eV. ", "doubts": ["Some of these results are doubtful; see the notes after them."], "change_in_the_relaxed_work_percent": {"r2SCAN": -5.4, "PBEsol": -1.8, "r2SCAN+rVV10": -5.1}, "relaxed_work_of_separation_J_per_m2": {"with_guests": {"r2SCAN": 3.95, "PBEsol": 4.12, "RPBE": 3.0, "r2SCAN+rVV10": 4.68}, "clean": {"r2SCAN": 4.17, "PBEsol": 4.2, "RPBE": 2.92, "r2SCAN+rVV10": 4.94}}, "peak_traction_GPa": {"clean": {"r2SCAN": 62.9, "PBEsol": 63.0, "RPBE": 55.3, "r2SCAN+rVV10": 65.0}}, "cut": {"bonds_broken_in_the_cell": "8 Ta–N of 2.23 Å", "outermost_atoms": "4 N on the upper face and 4 Ta on the lower", "gap_between_its_atomic_planes_ang": 1.7}, "perfect_crystal_r2SCAN": {"space_group": "P-6m2 (187)", "conventional_cell_to_which_the_indices_refer": {"a_ang": 2.936, "c_ang": 2.885, "gamma": 120.0}, "atoms": [{"element": "Ta", "neighbours_ang": "6 N at 2.226", "bader_charge_e": 1.64}, {"element": "N", "neighbours_ang": "6 Ta at 2.226", "bader_charge_e": -1.64}]}, "guest_in_the_crystal_r2SCAN": {"distance_from_the_cut's_middle_ang": 0.72, "neighbours_ang": "4 N at 2.196, 2 N at 2.536, 1 Ta at 2.706", "bader_charge_e": 0.54, "moment_muB": 1.63, "expansion_along_the_normal_ang": -0.02, "starts_on_the_coarser_mesh": [{"start": "one of the search's, from 6 μB on the guest", "energy_eV": 0.1, "distance_from_the_cut's_middle_ang": 0.85, "neighbours_ang": "6 N at 2.275", "moment_muB": 2.21}, {"start": "one of the search's, from 2 μB on the guest", "ended": "as the one given"}], "structure": {"cell_ang": [[0.0, -5.872, 0.0], [5.769, -2.936, 0.0], [0.0, -1.468, 12.689]], "atoms_ang": ["N -1.467 0.044 1.710", "Ta 0.000 -2.945 3.344", "N -1.431 -1.480 4.218", "Ta 0.000 -4.408 5.915", "N -1.438 -2.940 6.768", "Ta 0.000 -5.870 8.464", "N -1.433 -4.406 9.314", "Ta 0.000 -7.341 11.018", "N -1.439 -5.860 11.871", "Ta 2.814 -1.490 0.867", "N 1.467 0.044 1.710", "Ta 2.886 -2.956 3.386", "N 1.431 -1.480 4.218", "Ta 2.883 -4.411 5.923", "N 1.438 -2.940 6.768", "Ta 2.884 -5.872 8.460", "N 1.433 -4.406 9.314", "Ta 2.884 -7.338 10.996", "N 1.439 -5.860 11.871", "Ta 5.769 -1.454 0.897", "N 4.264 -0.102 1.728", "Ta 5.769 -2.941 3.349", "N 4.345 -1.479 4.235", "Ta 5.769 -4.410 5.906", "N 4.332 -2.941 6.767", "Ta 5.769 -5.872 8.465", "N 4.334 -4.397 9.311", "Ta 5.769 -7.301 11.023", "N 4.311 -5.866 11.784", "Ta 8.724 -1.490 0.867", "N 7.275 -0.102 1.728", "Ta 8.653 -2.956 3.386", "N 7.194 -1.479 4.235", "Ta 8.655 -4.411 5.923", "N 7.207 -2.941 6.767", "Ta 8.654 -5.872 8.460", "N 7.204 -4.397 9.311", "Ta 8.655 -7.338 10.996", "N 7.228 -5.866 11.784", "Co 0.000 -1.261 0.724"]}}, "guest_on_a_face_r2SCAN": {"face": "lower", "height_over_the_host's_outermost_atom_ang": -0.53, "neighbours_ang": "4 N at 2.174", "bader_charge_e": 0.67, "moment_muB": 2.2, "work_function_eV": {"upper_face": 5.44, "lower_face": 4.26}, "moment_muB_per_cell": 3.02, "starts_on_the_coarser_mesh": [{"start": "one of the search's, from 6 μB on the guest", "ended": "as the one given"}, {"start": "one of the search's, from 2 μB on the guest", "energy_eV": 0.0}], "structure": {"cell_ang": [[0.0, -5.872, 0.0], [5.769, -2.936, 0.0], [0.0, 0.0, 23.5]], "atoms_ang": ["N -0.022 0.051 6.103", "Ta -0.008 -2.943 8.756", "N -1.455 -1.468 9.677", "Ta 0.000 -4.404 11.335", "N -1.442 -2.936 12.183", "Ta 0.000 -5.872 13.887", "N -1.441 -4.404 14.730", "Ta 0.001 -7.339 16.488", "N -1.442 -5.871 17.087", "Ta 4.228 -1.468 6.465", "N 2.907 0.051 6.103", "Ta 2.893 -2.943 8.756", "N 1.442 -1.468 9.625", "Ta 2.884 -4.404 11.335", "N 1.442 -2.936 12.183", "Ta 2.885 -5.872 13.887", "N 1.442 -4.404 14.731", "Ta 2.884 -7.339 16.488", "N 1.442 -5.871 17.088", "Ta 7.211 -1.468 6.426", "N 5.747 -0.050 6.103", "Ta 5.761 -2.928 8.756", "N 4.339 -1.468 9.677", "Ta 5.769 -4.404 11.335", "N 4.327 -2.936 12.183", "Ta 5.769 -5.871 13.887", "N 4.326 -4.404 14.730", "Ta 5.769 -7.339 16.488", "N 4.327 -5.871 17.087", "Ta 10.195 -1.468 6.465", "N 8.676 -0.050 6.103", "Ta 8.662 -2.928 8.756", "N 7.211 -1.468 9.668", "Ta 8.654 -4.404 11.335", "N 7.211 -2.936 12.183", "Ta 8.654 -5.871 13.887", "N 7.211 -4.404 14.733", "Ta 8.654 -7.339 16.488", "N 7.211 -5.872 17.088", "Co 1.442 -1.468 6.630"]}}, "clean_slab_r2SCAN": {"work_function_eV": {"upper_face": 5.45, "lower_face": 3.86}, "largest_move_from_the_crystal's_sites_ang": 1.84}, "rigid_opening_clean_r2SCAN": {"columns": ["opening_ang", "energy_J_per_m2", "traction_GPa", "largest_moment_muB"], "rows": ["0 | 0.0 | 0.01 | –", "0.25 | 0.727 | 50.0 | –", "0.45 | 1.879 | 62.3 | –", "0.51 | 2.256 | 62.9 | –", "0.65 | 3.128 | 60.9 | –", "0.9 | 4.535 | 50.7 | –", "1.4 | 6.119 | 12.6 | 0.72", "2.2 | 6.695 | 3.99 | 0.78", "apart | 6.938 | – | 0.2"]}, "notes_on_the_results": {"doubts": ["From either of two starts, a single point for PBEsol's value kept under half the moments of the state that it repeats, so it may be another magnetic state's.", "From either of two starts, a single point for RPBE's value kept under half the moments of the state that it repeats, so it may be another magnetic state's.", "A trial of moments didn't converge, so a lower magnetic state may have been missed.", "r²SCAN gave the host's atoms at the faces moments of up to 0.47 μB, though the crystal isn't a magnet. It tends to overstate metals' magnetism.", "Even in the plane's own cell, the clean faces are a reconstruction that the search found, and which may need heat to form. Relaxed as they were cut, their work without spin is 1.98 J/m², or 48%, higher.", "In r²SCAN, with or without rVV10, the rigid cut's Ta face has several magnetic orders, and the cuts with and without the guest needn't be in the same one, so those two changes in the rigid work aren't given."]}, "run_times": ["r²SCAN relaxation of the crystal, in VASP (2 atoms): 229 s on 16 vCPUs (AMD EPYC).", "a search of cuts and their faces on the learned potential PET-MAD (10 atoms): 109 s on 16 vCPUs (AMD EPYC).", "r²SCAN relaxation of a slab, in VASP, 2 runs (10 atoms): 263 to 290 s each on 16 vCPUs (AMD EPYC).", "r²SCAN trial of moments, in VASP (10 atoms): 219 s on 16 vCPUs (AMD EPYC).", "r²SCAN relaxation of a slab, from a shake, in VASP (10 atoms): 478 s on 16 vCPUs (AMD EPYC).", "a search of faces in a wider cell on the learned potential PET-MAD (40 atoms): 562 s on 16 vCPUs (AMD EPYC).", "r²SCAN relaxation of a slab, in VASP, 5 runs (40 atoms): 622 to 12,138 s each on 32 vCPUs (AMD EPYC, Intel Xeon).", "r²SCAN trial of moments, in VASP (40 atoms): 1,871 s on 32 vCPUs (Intel Xeon).", "r²SCAN relaxation of a slab, from a shake, in VASP (40 atoms): 2,639 s on 32 vCPUs (AMD EPYC).", "a search of a guest's sites on the learned potential PET-MAD (40 atoms): 86 s on 16 vCPUs (AMD EPYC).", "r²SCAN single point of the closed cell, in VASP, 4 runs (40 atoms): 424 to 10,028 s each on 32 vCPUs (AMD EPYC, Intel Xeon).", "r²SCAN single point of a slab, in VASP, 5 runs (40 atoms): 1,896 to 27,182 s each on 32 vCPUs (AMD EPYC).", "r²SCAN single point of a partly opened cut, in VASP, 18 runs (40 atoms): 965 to 28,825 s each on 32 vCPUs (AMD EPYC, Intel Xeon).", "PBEsol relaxation of the crystal, in VASP (2 atoms): 56 s on 16 vCPUs (AMD EPYC).", "PBEsol single point of the closed cell, in VASP, 3 runs (40 atoms): 699 to 2,813 s each on 32 vCPUs (AMD EPYC, Intel Xeon).", "PBEsol single point of a slab, in VASP, 7 runs (40 atoms): 795 to 8,236 s each on 32 vCPUs (AMD EPYC, Intel Xeon).", "PBEsol single point of a partly opened cut, in VASP, 2 runs (40 atoms): 984 to 19,324 s each on 32 vCPUs (AMD EPYC).", "RPBE relaxation of the crystal, in VASP (2 atoms): 53 s on 16 vCPUs (AMD EPYC).", "RPBE single point of the closed cell, in VASP, 2 runs (40 atoms): 761 to 18,541 s each on 32 vCPUs (AMD EPYC).", "RPBE single point of a slab, in VASP, 7 runs (40 atoms): 1,080 to 6,993 s each on 32 vCPUs (AMD EPYC, Intel Xeon).", "RPBE single point of a partly opened cut, in VASP, 2 runs (40 atoms): 906 to 14,665 s each on 32 vCPUs (AMD EPYC, Intel Xeon).", "r²SCAN+rVV10 single point of the closed cell, in VASP, 3 runs (40 atoms): 1,363 to 6,111 s each on 32 vCPUs (AMD EPYC, Intel Xeon).", "r²SCAN+rVV10 single point of a slab, in VASP, 4 runs (40 atoms): 2,311 to 29,751 s each on 32 vCPUs (AMD EPYC, Intel Xeon).", "r²SCAN+rVV10 single point of a partly opened cut, in VASP, 3 runs (40 atoms): 1,014 to 8,355 s each on 32 vCPUs (AMD EPYC, Intel Xeon).", "r²SCAN relaxation of the crystal with its guest, in VASP, 6 runs (40 atoms): 3,988 to 7,291 s each on 32 vCPUs (AMD EPYC, Intel Xeon)."]}